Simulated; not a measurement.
{"formula": "Y5Ga6", "space_group": "Cmmm", "property": "orbital make-up of the electronic states", "method": {"name": "r²SCAN, with Löwdin's projections of the states", "program": "our DFT code", "known_error": "In our tests on 61 crystals, our DFT code and VASP agreed within 0.05 eV on a centre and 1 point on a share nine times in ten, but another choice of orbitals often changes a share by 10 to 60% of itself, and typically moves a centre by 0.1 eV, or by 0.3 for an early metal's d and 0.7 for a metal's p."}, "notes": ["Our DFT code projects the states on free atoms' orbitals, made orthogonal by Löwdin's method, and our own script averages over energy, so counts and shares are approximate.", "A shell's centre is the mean energy of the middle 80% of its filled states, over all its element's atoms, and its marks are the means around their 10% and 90% points. Its count includes its share of the bonds, so a formally empty shell has one too.", "Energies are from the Fermi level, and states are counted down to −17 eV. A shell may have gaps between its marks, so its centre is a mean and needn't be a level. Weight in a distant band can pull a mark far out, and the centre too.", "Densities of states are of both spins, and are converged to about 5%, except beside narrow peaks and in dips. Those at the Fermi level are averaged over about 0.1 eV, so beside a steep edge they take in its tail.", "The rest of the states lies in shells that aren't named, such as most elements' outer s, or in no orbital, as between the atoms. Most metals' empty p shells aren't projected on, so their neighbours' counts and shares take in part of that weight.", "The d shell of Y is wide enough to take in part of the neighbours' states, so its weight in the filled states and at the Fermi level can be too high."], "caution": "The crystal's structure or ground state is in some doubt; see the notes after the results.", "values": {"filled_shells": {"Y 4d": {"electrons_per_atom": 1.9, "centre_eV": -1.62, "lower_mark_eV": -5.9, "upper_mark_eV": -0.2}, "Ga 4s": {"electrons_per_atom": 1.0, "centre_eV": -6.45, "lower_mark_eV": -8.7, "upper_mark_eV": -3.0}, "Ga 4p": {"electrons_per_atom": 2.4, "centre_eV": -2.12, "lower_mark_eV": -6.2, "upper_mark_eV": -0.5}}, "states_at_the_fermi_level_per_eV_per_atom": 0.49, "mean_states_per_eV_per_atom_in_ranges_from_the_fermi_level": {"−1.5 to 0 eV": 0.79, "−0.3 to 0 eV": 0.58, "0 to 0.3 eV": 0.47, "0 to 1.5 eV": 0.47}, "shares_at_the_fermi_level_percent": {"Y 4d": 71, "Ga 4p": 25, "Ga 4s": 1, "the rest": 3}, "states_at_the_fermi_level_per_eV_per_atom_of_its_element": {"Y 4d": 0.76, "Ga 4s": 0.008, "Ga 4p": 0.22}}, "structure": {"cell": {"a": 4.097, "b": 29.057, "c": 4.269}, "sites": [["Y", "2a", 0, 0, 0], ["Y", "4i", 0, 0.3843, 0], ["Y", "4j", 0, 0.1977, 0.5], ["Ga", "4i", 0, 0.2774, 0], ["Ga", "4j", 0, 0.0903, 0.5], ["Ga", "4j", 0, 0.4585, 0.5]], "relaxed_in": "r²SCAN", "starting_structure": "a guess, made by putting other elements into another crystal's structure, and relaxing or resizing it with learned potentials"}, "ground_state": {"method": "r²SCAN", "program": "our DFT code", "energy_above_hull_meV_per_atom": 2, "magnetic_order": "ferromagnetic", "kind_of_order_is_decided_in_this_method": false}, "notes_on_the_results": {"notes": ["Within 1.5 eV of the Fermi level the density of states, per eV and atom and averaged over about 0.1 eV, is highest (1.02) at −0.85 eV. It stays above half of that from −1.63 to −0.03 eV, which reaches beyond those 1.5 eV. Within 1.5 eV of the Fermi level it is lowest (0.33) at the upper end of that range.", "The remaining notes are on the crystal's structure and ground state.", "The magnetic order is undecided, since a rougher run with opposed spins, which are slight within the atomic spheres, ended near or below parallel spins and wasn't followed up. DFT often gives a metal weak moments that the real one lacks, so this one's may not be real."]}, "run_times": {"this_property": ["Our DFT code, r²SCAN single point with density of states (11 atoms, 648 k-points, 3,840-point k-mesh for the density of states, spin-polarised): 2.1 min on 16 vCPUs (AMD EPYC)."]}}